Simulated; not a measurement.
{"formula": "Tl6UO6", "space_group": "R-3", "property": "effective masses", "method": {"name": "r²SCAN without spin–orbit coupling or phonons, as the bare bands' conductivity masses, averaged over each edge's carriers at 300 K", "program": "The DFT code and BoltzTraP2 26.3.1"}, "notes": ["A carrier's mass is the harmonic mean over directions.", "The distance to the next band is the least at one k-point, among the states within 0.1 eV of the edge.", "In reality an actinide's 5f bands are much changed by spin–orbit coupling and by correlation, which are left out, so the figures for any edge that is made of them are only a rough guide.", "Coordinates of k are in the reciprocal axes of the conventional cell.", "The remaining notes are on the crystal's structure and ground state.", "Where empty 5f levels set the gap, that in r²SCAN can be far narrower than a hybrid functional's, and we haven't tested it against measurement.", "With spin–orbit coupling a gap in r²SCAN is usually too narrow, so it needn't be nearer the real one than the gap without."], "caution": "Some of these results are doubtful; see the notes after them.", "values": {"electron_mass_mₑ": 7.5, "electron_masses_by_direction_mₑ": {"in the ab plane": 6.5, "along c": 11}, "electron_density_of_states_mass_mₑ": 9.3, "effective_density_of_conduction_states_at_300_K_per_cm3": 7.1e+20, "conduction_bottom_at": "zone-boundary point k = (0.5, 0, 0.5)", "distance_to_the_next_conduction_band_eV": 0.44, "hole_mass_mₑ": 2.0, "hole_masses_by_direction_mₑ": {"in the ab plane": 1.6, "along c": 4.0}, "hole_density_of_states_mass_mₑ": 8.2, "effective_density_of_valence_states_at_300_K_per_cm3": 5.8e+20, "valence_top_at": "zone-boundary point k = (0.5, 0, 0.5)", "distance_to_the_next_valence_band_eV": 0.05}, "structure": {"cell": {"a": 9.838, "c": 9.623}, "sites": [["Tl", "18f", 0.0578, 0.2387, 0.6699], ["U", "3a", 0, 0, 0], ["O", "18f", 0.0066, 0.1788, 0.1235]], "relaxed_in": "r²SCAN", "starting_structure": "a guess, made by putting other elements into another crystal's structure, and relaxing or resizing it with learned potentials"}, "ground_state": {"method": "r²SCAN", "program": "dft", "energy_above_hull_meV_per_atom": 0, "magnetic_order": "none"}, "notes_on_the_results": {"on_the_method": {"known_error": "We have no test on bands as narrow as its electrons', whose masses depend strongly on the functional, and whose real carriers often hop as small polarons."}}, "run_times": {"this_property": ["r²SCAN single point with band energies (13 atoms, 54 k-points, bands at 46 k-points): 21 s on 4 vCPUs (Intel Xeon).", "r²SCAN single point with band energies, 4 runs (13 atoms, 54 k-points): from 7 s (bands at 272 k-points) to 27 s (bands at 320 k-points) on 16 vCPUs, summing to 61 s.", "BoltzTraP2, band interpolation and Boltzmann transport (13 atoms, 5 bands, 554 irreducible k-points): 5 s on 4 vCPUs (AMD EPYC).", "Together these used 18 vCPU-minutes."]}}